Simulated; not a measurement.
{"property": "how strain changes a point defect's energies", "host": "wurtzite AlN", "formula": "AlN", "defect": "Ti on a site of Al paired with Y on a site of Al", "symbol": "Ti_Al–Y_Al", "method": "Plane-wave PAW DFT, in a supercell of 300 sites with one k-point at Γ, Gaussian smearing of 0.01 eV and no symmetry, at 0 K and without vibrations, dispersion or spin–orbit coupling. Each charge starts from its own lowest site, structure and spin, which a search of many sites, rebonded shapes and random moves had found in r²SCAN and HSE06, without strain and with an older build. HSE06 relaxed the atoms to 0.005 eV/Å without strain, and to 0.01 at each strain of the series. DD-r²SCAN and r²SCAN each moved the atoms again, without strain. Each method has its own lattice and elastic constants, and its cutoff's middle is 510 eV in HSE06, 570 eV in DD-r²SCAN and 570 eV in r²SCAN. DD-r²SCAN is a dielectric-dependent global hybrid on r²SCAN, whose 23.6% of exact exchange is the inverse of r²SCAN's optical permittivity. G₀W₀ gives only the slope of the host's gap, on r²SCAN's orbitals and lattice and among 6×6×2 k-points, and warned that its gap or screening isn't converged. Each relaxed cell was searched for lower electronic states, with an open shell's net spin held. A strained one starts from the unstrained structure and magnetic order, so another form may come lower under strain. Dipoles come from the stress less the perfect supercell's, averaged over the defect's own symmetry. Charged formation energies have Kumagai and Oba's correction, with r²SCAN's static permittivity and its slope in the strain. Their dipoles take the band edge's own slope, in place of the program's estimated offset.", "known_error": "Against measurements, and as a share of their mean size, HSE06 missed the volumes of 12 dopants in Si, Ge, GaAs and diamond by 20% on average, the pressure shifts of 16 levels in Si, Ge, GaAs and InP by 19%, and the traceless dipoles of 6 defects in Si and diamond by 26%, with every clear sign right. Most of those levels' shifts are largely the band's own. No other host was checked, and so no oxide or nitride.", "definitions": "Strain and stress are positive in tension. The conventional cell's a lies along x and its b in the plane of x and y, and tensors are listed as xx, yy, zz, yz, xz and xy. The elastic dipole is minus the formation energy's slope in the strain, with the atoms' chemical potentials fixed. The relaxation volume is that energy's slope in the pressure, where 1 Å³ is 6.24 meV/GPa. It's the crystal's change of volume at a fixed number of sites. An atom's listed neighbours are only its nearest, and may leave out bonds that are over about a tenth longer. A charged defect's values depend on where its electrons go, and have the Fermi level tied to the valence band's top unless they name the conduction band. Where a strain splits either edge, dipoles and slopes take its mean, while the series takes the highest valence state and the lowest conduction one. Under biaxial strain the crystal is a film on the named plane with a free face, and under uniaxial stress a bar along the named direction with free sides, both by linear elasticity. Slopes are for the printed orientation under each equivalent plane or direction. The series takes at each sign the one that lowers the energy most, as if the defect could turn. Each charge is oriented and turned by itself, so the difference of two charges' printed slopes needn't be a level's. The values hold only for the printed form and its copies under the host's symmetry. Any form on an unlike site or along an unlike bond (basal instead of along c, or the reverse) wasn't strained, though it can lie close in energy and have slopes of the other sign.", "notes": [], "host_crystal": {"space_group": "P6_3mc", "a_b_c_Å": {"HSE06": [3.105, 3.105, 4.968], "DD-r²SCAN": [3.094, 3.094, 4.951], "r²SCAN": [3.107, 3.107, 4.979]}, "volume_per_atom_Å3": {"HSE06": 10.37, "DD-r²SCAN": 10.26, "r²SCAN": 10.41}, "bulk_modulus_GPa": {"HSE06": 212, "DD-r²SCAN": 220, "r²SCAN": 210}, "elastic_constants_in_HSE06_GPa": {"C11": 406, "C12": 140, "C13": 110, "C33": 381, "C44": 123, "C66": 133}, "band_gap_eV": {"HSE06": 5.62, "DD-r²SCAN": 6.79, "r²SCAN": 4.91}, "gap_under_pressure_meV_per_GPa": {"HSE06": 43.7, "DD-r²SCAN": 43.8, "r²SCAN": 42.1, "G₀W₀": 47.5}, "dipole_to_add_per_unit_charge_for_the_conduction_band_in_HSE06_eV": [12.2, 12.2, 4.4, 0.0, 0.0, 0.0]}, "states": [{"charge": 1, "net_spin_μB": 0, "structure_in_HSE06": {"point_group_within_0.1_Å": "m", "in_words": "One Y has 4 N at 2.14 to 2.20 Å, and lies on a site of Al, which in the perfect crystal has 4 neighbours at a mean 1.89 Å. One Ti has 4 N at 1.87 to 1.95 Å, and lies 0.15 Å from a site of Al, which in the perfect crystal has 4 neighbours at a mean 1.89 Å. The host's other largest moves are N by 0.33 Å.", "nearest_atoms_Å": ["Ti 0.81 0.47 -1.28", "Y -0.81 -0.47 1.28", "N 0.99 0.57 0.58", "N 0.75 2.30 -1.78", "N 2.37 -0.50 -1.78", "N -0.84 -0.49 -1.66", "N -2.59 0.55 0.66", "N -0.82 -2.52 0.66", "N -0.81 -0.47 3.46"]}, "Bader_charges_and_volumes_in_HSE06": "Y +2.00 e and 12.6 Å³; Ti +2.10 e and 7.8 Å³; the perfect host's Al +2.48 e and 3.7 Å³; the perfect host's N -2.48 e and 17.0 Å³", "elastic_dipole_eV": {"HSE06": [19.8, 19.3, 19.9, -0.4, -0.6, 0.4], "DD-r²SCAN": [20.9, 20.4, 20.8, -0.4, -0.6, 0.4], "r²SCAN": [20.2, 19.7, 20.4, -0.3, -0.6, 0.4]}, "relaxation_volume_Å3": {"HSE06": 14.9, "DD-r²SCAN": 15.1, "r²SCAN": 15.4}, "relaxation_volume_with_the_Fermi_level_at_the_conduction_band_Å3": {"HSE06": 21.9, "DD-r²SCAN": 22.1, "r²SCAN": 22.1}, "slopes_of_the_formation_energy": {"meV_per_%_of_biaxial_strain": {"(0 0 1)": {"HSE06": -276, "DD-r²SCAN": -296, "r²SCAN": -286}}, "meV_per_%_of_strain_under_uniaxial_stress": {"[1 0 0], [1 1 0]": {"HSE06": -101, "DD-r²SCAN": -108, "r²SCAN": -105}, "[0 1 0]": {"HSE06": -92, "DD-r²SCAN": -99, "r²SCAN": -96}}}}, {"charge": 0, "net_spin_μB": 1, "structure_in_HSE06": {"point_group_within_0.04_Å": "m", "in_words": "One Y has 4 N at 2.16 to 2.22 Å and 2 Al at 3.07 Å, and lies on a site of Al, which in the perfect crystal has 4 neighbours at a mean 1.89 Å. One Ti has 4 N at 1.96 to 2.06 Å, and lies 0.20 Å from a site of Al, which in the perfect crystal has 4 neighbours at a mean 1.89 Å. The host's other largest moves are N by 0.34 Å. The largest moments, in μB, are 0.78 on Ti.", "nearest_atoms_Å": ["Ti 0.81 0.47 -1.26", "Y -0.81 -0.47 1.26", "N 0.71 2.37 -1.71", "N 2.40 -0.57 -1.71", "N 1.01 0.58 0.74", "N -0.95 -0.55 -1.62", "N -2.62 0.56 0.72", "N -0.83 -2.55 0.72", "N -0.82 -0.48 3.48", "Al -2.49 0.45 -1.13", "Al -0.85 -2.38 -1.13"]}, "Bader_charges_and_volumes_in_HSE06": "Y +1.99 e and 12.6 Å³; Ti +1.83 e and 8.9 Å³", "elastic_dipole_eV": {"HSE06": [26.7, 27.6, 13.6, 0.7, 1.3, -0.8], "DD-r²SCAN": [28.2, 29.1, 14.4, 0.8, 1.3, -0.8], "r²SCAN": [26.6, 27.5, 13.5, 0.9, 1.5, -0.8]}, "relaxation_volume_Å3": {"HSE06": 16.7, "DD-r²SCAN": 16.9, "r²SCAN": 16.8}, "slopes_of_the_formation_energy": {"meV_per_%_of_biaxial_strain": {"(0 0 1)": {"HSE06": -464, "DD-r²SCAN": -492, "r²SCAN": -466}}, "meV_per_%_of_strain_under_uniaxial_stress": {"[1 0 0], [1 1 0]": {"HSE06": -159, "DD-r²SCAN": -169, "r²SCAN": -161}, "[0 1 0]": {"HSE06": -176, "DD-r²SCAN": -187, "r²SCAN": -178}}}}, {"charge": -1, "net_spin_μB": 2, "structure_in_HSE06": {"point_group_within_0.04_Å": "m", "in_words": "One Y has 4 N at 2.12 to 2.27 Å, 1 N at 2.79 Å and 2 Al at 3.01 Å, and lies 0.24 Å from a site of Al, which in the perfect crystal has 4 neighbours at a mean 1.89 Å. One Ti has 4 N at 2.04 to 2.18 Å and 3 Al at 2.85 to 2.87 Å, and lies 0.29 Å from a site of Al, which in the perfect crystal has 4 neighbours at a mean 1.89 Å. The host's other largest moves are N by 0.33 Å, N by 0.33 Å and N by 0.33 Å. The largest moments, in μB, are 1.41 on Ti.", "nearest_atoms_Å": ["Ti 0.77 0.45 -1.27", "Y -0.77 -0.45 1.27", "N 0.75 2.46 -1.62", "N 2.50 -0.58 -1.62", "N -1.02 -0.59 -1.51", "N 1.04 0.60 0.89", "N -2.62 0.60 0.83", "N -0.80 -2.57 0.83", "N -0.80 -0.46 3.53", "Al -0.86 -0.49 -3.41", "Al 0.75 2.28 -3.47", "Al 2.35 -0.50 -3.47", "Al -2.49 0.46 -1.03", "Al -0.84 -2.39 -1.03"]}, "Bader_charges_and_volumes_in_HSE06": "Y +1.96 e and 12.7 Å³; Ti +1.50 e and 10.3 Å³", "elastic_dipole_eV": {"HSE06": [34.8, 35.1, 7.5, 1.1, 2.0, -0.3], "DD-r²SCAN": [36.9, 37.4, 8.6, 1.1, 2.0, -0.4], "r²SCAN": [34.3, 34.6, 7.3, 1.3, 2.2, -0.2]}, "relaxation_volume_Å3": {"HSE06": 18.6, "DD-r²SCAN": 19.2, "r²SCAN": 18.5}, "relaxation_volume_with_the_Fermi_level_at_the_conduction_band_Å3": {"HSE06": 11.6, "DD-r²SCAN": 12.2, "r²SCAN": 11.8}, "slopes_of_the_formation_energy": {"meV_per_%_of_biaxial_strain": {"(0 0 1)": {"HSE06": -655, "DD-r²SCAN": -694, "r²SCAN": -649}}, "meV_per_%_of_strain_under_uniaxial_stress": {"[1 0 0], [1 1 0]": {"HSE06": -230, "DD-r²SCAN": -244, "r²SCAN": -230}, "[0 1 0]": {"HSE06": -236, "DD-r²SCAN": -253, "r²SCAN": -234}}}}], "levels": [{"transition": "(+1/0)", "above_the_valence_band_eV": {"HSE06": 3.54, "DD-r²SCAN": 3.96, "r²SCAN": 3.19}, "growth_of_its_distance_from_the_valence_band_meV_per_GPa": {"HSE06": 11, "DD-r²SCAN": 12, "r²SCAN": 9}, "growth_of_its_distance_from_the_conduction_band_meV_per_GPa": {"HSE06": 33, "DD-r²SCAN": 32, "r²SCAN": 33}}, {"transition": "(0/-1)", "above_the_valence_band_eV": {"HSE06": 4.85, "DD-r²SCAN": 5.35, "r²SCAN": 4.3}, "growth_of_its_distance_from_the_valence_band_meV_per_GPa": {"HSE06": 12, "DD-r²SCAN": 14, "r²SCAN": 11}, "growth_of_its_distance_from_the_conduction_band_meV_per_GPa": {"HSE06": 31, "DD-r²SCAN": 30, "r²SCAN": 31}}], "agreement_of_the_methods": "Each of the defect's volumes and slopes has 3 methods. Of the 18 that aren't close to zero, they agree on every sign, and their range is a median 6% of the largest size. They agree on the order of the charges' volumes.", "series_in_HSE06": {"hydrostatic_pressure": {"volume_change_%": [-1.5, 0.0, 1.5], "pressure_GPa": [3.27, 0.0, -3.08], "band_gap_eV": [5.761, 5.623, 5.485], "charge_+1": {"change_in_formation_energy_meV": [300, 0, -290], "the_same_at_the_conduction_band_meV": [438, 0, -428], "mean_distance_from_Y_to_its_4_nearest_N_Å": [2.158, 2.167, 2.176], "mean_distance_from_Ti_to_its_4_nearest_N_Å": [1.898, 1.905, 1.912]}, "charge_0": {"change_in_formation_energy_meV": [334, 0, -326], "mean_distance_from_Y_to_its_4_nearest_N_Å": [2.164, 2.173, 2.181], "mean_distance_from_Ti_to_its_4_nearest_N_Å": [1.988, 1.996, 2.005]}, "charge_-1": {"change_in_formation_energy_meV": [371, 0, -366], "mean_distance_from_Y_to_its_4_nearest_N_Å": [2.175, 2.183, 2.19], "mean_distance_from_Ti_to_its_4_nearest_N_Å": [2.076, 2.088, 2.099]}, "(+1/0)_above_the_valence_band_eV": [3.574, 3.539, 3.504], "(0/-1)_above_the_valence_band_eV": [4.89, 4.853, 4.813]}, "biaxial_strain_on_(0 0 1)": {"strain_%": [-2.0, -1.0, 0.0, 1.0, 2.0], "stress_GPa": [-10.51, -5.05, 0.0, 4.65, 8.92], "volume_change_per_unit_strain": 1.42, "band_gap_eV": [6.014, 5.84, 5.623, 5.405, 5.189], "rise_of_the_valence_top_beyond_its_mean_slope_meV": [28, -2, 0, -4, -15], "charge_+1": {"change_in_formation_energy_meV": [555, 268, 0, -283, -576], "the_same_at_the_conduction_band_meV": [946, 485, 0, -500, -1010], "mean_distance_from_Y_to_its_4_nearest_N_Å": [2.147, 2.157, 2.167, 2.178, 2.189], "mean_distance_from_Ti_to_its_4_nearest_N_Å": [1.887, 1.896, 1.905, 1.915, 1.924]}, "charge_0": {"change_in_formation_energy_meV": [908, 460, 0, -465, -928], "mean_distance_from_Y_to_its_4_nearest_N_Å": [2.15, 2.161, 2.173, 2.185, 2.197], "mean_distance_from_Ti_to_its_4_nearest_N_Å": [1.972, 1.984, 1.996, 2.009, 2.022]}, "charge_-1": {"change_in_formation_energy_meV": [1275, 658, 0, -648, -1281], "mean_distance_from_Y_to_its_4_nearest_N_Å": [2.16, 2.171, 2.183, 2.195, 2.206], "mean_distance_from_Ti_to_its_4_nearest_N_Å": [2.055, 2.073, 2.088, 2.103, 2.118]}, "(+1/0)_above_the_valence_band_eV": [3.892, 3.732, 3.539, 3.357, 3.188], "(0/-1)_above_the_valence_band_eV": [5.22, 5.051, 4.853, 4.669, 4.5]}, "uniaxial_stress_along_[1 0 0]_unless_another_is_named": {"strain_%": [-1.0, 0.0, 1.0], "stress_GPa": [-3.53, 0.0, 3.35], "volume_change_per_unit_strain": 0.51, "band_gap_eV": [5.698, 5.623, 5.544], "charge_+1": {"direction": ["[0 1 0]", null, "[1 0 0]"], "change_in_formation_energy_meV": [86, 0, -106], "the_same_at_the_conduction_band_meV": [162, 0, -184], "mean_distance_from_Y_to_its_4_nearest_N_Å": [2.163, 2.167, 2.171], "mean_distance_from_Ti_to_its_4_nearest_N_Å": [1.901, 1.905, 1.908]}, "charge_0": {"direction": ["[1 0 0]", null, "[0 1 0]"], "change_in_formation_energy_meV": [154, 0, -180], "mean_distance_from_Y_to_its_4_nearest_N_Å": [2.168, 2.173, 2.177], "mean_distance_from_Ti_to_its_4_nearest_N_Å": [1.992, 1.996, 2.001]}, "charge_-1": {"direction": ["[1 0 0]", null, "[0 1 0]"], "change_in_formation_energy_meV": [226, 0, -240], "mean_distance_from_Y_to_its_4_nearest_N_Å": [2.178, 2.183, 2.187], "mean_distance_from_Ti_to_its_4_nearest_N_Å": [2.083, 2.088, 2.094]}, "(+1/0)_above_the_valence_band_eV": [3.607, 3.539, 3.465], "(0/-1)_above_the_valence_band_eV": [4.925, 4.853, 4.793]}}, "run_times": ["HSE06 relaxation and search for lower states of the perfect supercell, in the DFT code (300 atoms): 30 s on one H100.", "HSE06 relaxation and search for lower states, in the DFT code, 3 runs (300 atoms): 32 to 44 s each on one H100.", "HSE06 relaxations and searches for lower states under strain of the perfect supercell, in the DFT code, 4 runs (300 atoms): 50 to 97 s each on one H200.", "HSE06 relaxations and searches for lower states under strain, in the DFT code, 3 runs (300 atoms): 201 to 290 s each on one H100.", "DD-r²SCAN relaxation and search for lower states of the perfect supercell, in the DFT code (300 atoms): 43 s on one H200.", "DD-r²SCAN relaxation and search for lower states, in the DFT code, 3 runs (300 atoms): 44 to 68 s each on one H100.", "r²SCAN relaxation and search for lower states of the perfect supercell, in the DFT code (300 atoms): 66 s on 16 vCPUs (AMD EPYC).", "r²SCAN relaxation and search for lower states, in the DFT code, 3 runs (300 atoms): 176 to 311 s each on 16 vCPUs (AMD EPYC 9755, Intel Xeon 6975P-C)."]}